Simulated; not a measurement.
{"formula": "Ba4LaRu3O12", "space_group": "Cm", "property": "orbital make-up of the electronic states", "method": {"name": "r²SCAN, with Löwdin's projections of the states", "program": "our DFT code", "known_error": "In our tests on 61 crystals, our DFT code and VASP agreed within 0.05 eV on a centre and 1 point on a share nine times in ten, but another choice of orbitals often changes a share by 10 to 60% of itself, and typically moves a centre by 0.1 eV, or by 0.3 for an early metal's d and 0.7 for a metal's p."}, "notes": ["Our DFT code projects the states on free atoms' orbitals, made orthogonal by Löwdin's method, and our own script averages over energy, so counts and shares are approximate.", "A shell's centre is the mean energy of the middle 80% of its filled states, over all its element's atoms, and its marks are the means around their 10% and 90% points. Its count includes its share of the bonds, so a formally empty shell has one too.", "What a shell has below the lowest energy that is counted, as in the 2s bands of N, O and F, is left out, so its count can be short.", "Energies are from the valence-band top, and states are counted down to −12 eV, or −17 for Ba 5p. A shell may have gaps between its marks, so its centre is a mean and needn't be a level. Weight in a distant band can pull a mark far out, and the centre too.", "The shares of the highest filled and the lowest empty state are means over any states that are degenerate with them. Those within 0.3 eV can differ, since a flatter band nearby can outweigh that state.", "The rest of the states lies in shells that aren't named, such as most elements' outer s, or in no orbital, as between the atoms. Most metals' empty p shells aren't projected on, so their neighbours' counts and shares take in part of that weight.", "The empty d shell of Ba is projected on for the shares, and not for the counts.", "The d shells of Ba and La are wide enough to take in part of the neighbours' states, so their weight in the filled states can be too high.", "The f shell of La is empty in the free atom, so its count is mixed in from other states, and its weight in the filled states depends much on the projection.", "These states are calculated without spin–orbit coupling, which would split Ba 5p.", "The remaining notes are on the crystal's structure and ground state.", "The crystal's structure is within 0.1 Å of space group C2/m.", "r²SCAN can choose the wrong magnetic order, or give one to a crystal that really has none."], "caution": "The crystal's structure or ground state is in some doubt; see the notes after the results.", "values": {"filled_shells": {"Ba 5p": {"electrons_per_atom": 5.9, "centre_eV": -12.49, "lower_mark_eV": -12.7, "upper_mark_eV": -11.8}, "La 5d": {"electrons_per_atom": 1.3, "centre_eV": -3.9, "lower_mark_eV": -6.2, "upper_mark_eV": -1.7}, "La 4f": {"electrons_per_atom": 0.3, "centre_eV": -2.96, "lower_mark_eV": -5.1, "upper_mark_eV": -1.2}, "Ru 4d": {"electrons_per_atom": 5.8, "centre_eV": -4.3, "lower_mark_eV": -6.6, "upper_mark_eV": -0.5}, "O 2p": {"electrons_per_atom": 4.9, "centre_eV": -3.61, "lower_mark_eV": -5.9, "upper_mark_eV": -1.8}}, "shares_within_0.3_eV_of_the_valence_band_top_percent": {"Ru 4d": 64, "O 2p": 31, "Ba 5d": 2, "the rest": 2}, "shares_within_0.3_eV_of_the_conduction_band_bottom_percent": {"Ru 4d": 65, "O 2p": 26, "Ba 5d": 3, "La 5d": 2, "La 4f": 1, "the rest": 2}, "shares_of_the_highest_filled_state_percent": {"Ru 4d": 63, "O 2p": 33, "Ba 5d": 2, "the rest": 2}, "shares_of_the_lowest_empty_state_percent": {"Ru 4d": 70, "O 2p": 20, "Ba 5d": 3, "La 5d": 3, "La 4f": 1, "the rest": 3}}, "structure": {"cell": {"a": 10.336, "b": 5.917, "c": 10.476, "beta": 107.95}, "sites": [["Ba", "2a", 0, 0, 0], ["Ba", "2a", 0.1516, 0, 0.4366], ["Ba", "2a", 0.4089, 0, 0.2294], ["Ba", "2a", 0.5641, 0, 0.6689], ["La", "2a", 0.2819, 0, 0.8345], ["Ru", "2a", 0.6879, 0, 0.0814], ["Ru", "2a", 0.7809, 0, 0.333], ["Ru", "2a", 0.8761, 0, 0.5871], ["O", "2a", 0.0688, 0, 0.6703], ["O", "2a", 0.4951, 0, 0.9989], ["O", "2a", 0.6772, 0, 0.4716], ["O", "2a", 0.8869, 0, 0.1966], ["O", "4b", 0.1625, 0.2635, 0.2163], ["O", "4b", 0.217, 0.2687, 0.9659], ["O", "4b", 0.3473, 0.2685, 0.7018], ["O", "4b", 0.402, 0.2685, 0.4513]], "relaxed_in": "r²SCAN", "starting_structure": "a guess, made by putting other elements into another crystal's structure, and relaxing or resizing it with learned potentials"}, "ground_state": {"method": "r²SCAN", "program": "our DFT code", "energy_above_hull_meV_per_atom": 5, "magnetic_order": "antiferromagnetic", "kind_of_order_is_decided_in_this_method": false}, "notes_on_the_results": {"notes": ["The highest energy at which Ba 5p holds most of the states is −12.19 eV, and the next band begins 5.20 eV above that.", "The remaining notes are on the crystal's structure and ground state.", "The crystal's relaxation began in space group R-3m with 20 atoms in the primitive cell, and didn't keep that symmetry.", "The magnetic order is undecided, since the lowest states are too close to rank with confidence.", "The gap depends on the order: in r²SCAN and on the same k-points, another state, with a net moment of 1.0 μB per formula unit, has a gap that is 0.07 eV narrower.", "Without a U, the gap in r²SCAN of a compound with moments on an open d shell can be several times too narrow.", "The ground state leaves out spin–orbit coupling, which is strong on Ru, and can change or remove the moments, and with them the order and any gap."]}, "run_times": {"this_property": ["Our DFT code, r²SCAN single point with density of states, 2 runs (40 atoms, 45 k-points, 360-point k-mesh for the density of states, spin-polarised): 11 to 13 min each on 16 vCPUs (AMD EPYC).", "Of these, the runs added for the analysis of the shells (methods run: r²SCAN) used 3.0 vCPU-hours.", "Of these, the runs added for the analysis of the band edges (methods run: r²SCAN) used 3.6 vCPU-hours.", "A calculation may also rest on runs that weren't added for it."]}}